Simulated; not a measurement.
{"formula": "Cs2AsS5", "space_group": "P-1", "property": "effective masses", "method": {"name": "r²SCAN+rVV10 without spin–orbit coupling or phonons, as the bare bands' conductivity masses, averaged over each edge's carriers at 300 K", "program": "The DFT code and BoltzTraP2 26.3.1", "known_error": "In our tests against HSE06 with spin–orbit coupling, r²SCAN's mean masses were 8% off for the electrons of 12 semiconductors and 13% off for the holes of nine, which were mostly too light."}, "notes": ["A carrier's mass is the harmonic mean over directions.", "The distance to the next band is the least at one k-point, among the states within 0.1 eV of the edge.", "Coordinates of k are in the reciprocal axes of the conventional cell.", "The remaining notes are on the crystal's structure and ground state.", "The gap in r²SCAN+rVV10 is typically 20 to 30% too narrow, by our tests."], "values": {"electron_mass_mₑ": 1.2, "electron_masses_by_direction_mₑ": {"at 24° from a": 0.58, "at 12° from [11−1]": 1.9, "at 28° from b": 6.4}, "electron_density_of_states_mass_mₑ": 1.6, "effective_density_of_conduction_states_at_300_K_per_cm3": 5.3e+19, "conduction_bottom_at": "zone-boundary point k = (0, 0.5, 0.5)", "distance_to_the_next_conduction_band_eV": 0.26, "hole_mass_mₑ": 2.5, "hole_masses_by_direction_mₑ": {"at 24° from [01−1]": 1.3, "at 7° from [011]": 2.8, "along a": 22}, "hole_density_of_states_mass_mₑ": 3.1, "effective_density_of_valence_states_at_300_K_per_cm3": 1.4e+20, "valence_top_at": "zone-boundary point k = (0.5, 0, 0.5)", "distance_to_the_next_valence_band_eV": 0.23}, "structure": {"cell": {"a": 7.158, "b": 7.173, "c": 9.828, "alpha": 87.85, "beta": 88.15, "gamma": 86.97}, "sites": [["Cs", "2i", 0.1858, 0.3449, 0.3596], ["Cs", "2i", 0.2288, 0.7812, 0.9736], ["As", "2i", 0.2493, 0.2861, 0.7784], ["S", "2i", 0.0118, 0.1623, 0.7021], ["S", "2i", 0.2649, 0.2807, 0.9965], ["S", "2i", 0.3147, 0.539, 0.6722], ["S", "2i", 0.4149, 0.8987, 0.4554], ["S", "2i", 0.4893, 0.922, 0.2573]], "relaxed_in": "r²SCAN+rVV10", "starting_structure": "a guess, made by putting other elements into another crystal's structure, and relaxing or resizing it with learned potentials"}, "ground_state": {"method": "r²SCAN+rVV10", "program": "dft", "energy_above_hull_meV_per_atom": 0, "magnetic_order": "none"}, "run_times": {"this_property": ["r²SCAN+rVV10 single point with band energies, 6 runs (16 atoms, 24 k-points): from 8 s (bands at 21 k-points) to 2.0 min (bands at 297 k-points) on 16 vCPUs, summing to 4.1 min.", "BoltzTraP2, band interpolation and Boltzmann transport (16 atoms, 6 bands, 597 irreducible k-points): 27 s on 4 vCPUs (AMD EPYC).", "Together these used 67 vCPU-minutes."]}}